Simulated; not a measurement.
{"formula": "CsMg(NH)(NH2)", "space_group": "Pnma", "property": "effective masses", "method": {"name": "r²SCAN without spin–orbit coupling or phonons, as the bare bands' conductivity masses, averaged over each edge's carriers at 300 K", "program": "The DFT code and BoltzTraP2 26.3.1", "known_error": "In our tests against HSE06 with spin–orbit coupling, r²SCAN's mean masses were 8% off for the electrons of 12 semiconductors and 13% off for the holes of nine, which were mostly too light."}, "notes": ["A carrier's mass is the harmonic mean over directions.", "The distance to the next band is the least at one k-point, among the states within 0.1 eV of the edge.", "Values are capped at 50 mₑ. A heavier mass is only rough, and the interpolation's noise can make it far too light.", "The remaining notes are on the crystal's structure and ground state.", "The gap in r²SCAN is typically 20 to 30% too narrow, by our tests."], "values": {"electron_mass_mₑ": 0.39, "electron_masses_by_direction_mₑ": {"along c": 0.35, "along b": 0.4, "along a": 0.43}, "electron_density_of_states_mass_mₑ": 0.38, "effective_density_of_conduction_states_at_300_K_per_cm3": 6e+18, "conduction_bottom_at": "Γ", "distance_to_the_next_conduction_band_eV": 0.93, "hole_mass_mₑ": 2.1, "hole_masses_by_direction_mₑ": {"along b": 0.7, "along c": "over 50", "along a": "over 50"}, "hole_density_of_states_mass_mₑ": 6.3, "effective_density_of_valence_states_at_300_K_per_cm3": 4e+20, "valence_top_at": "Γ", "distance_to_the_next_valence_band_eV": 0.0}, "structure": {"cell": {"a": 10.003, "b": 3.761, "c": 10.344}, "sites": [["Cs", "4c", 0.1792, 0.25, 0.1201], ["Mg", "4c", 0.4856, 0.25, 0.8969], ["N", "4c", 0.0643, 0.25, 0.7909], ["N", "4c", 0.1031, 0.25, 0.4352], ["H", "4c", 0.2034, 0.25, 0.4171], ["H", "8d", 0.119, 0.0378, 0.8217]], "relaxed_in": "r²SCAN", "starting_structure": "a guess, made by putting other elements into another crystal's structure, and relaxing or resizing it with learned potentials"}, "ground_state": {"method": "r²SCAN", "program": "dft", "energy_above_hull_meV_per_atom": 0, "magnetic_order": "none"}, "notes_on_the_results": {"notes": ["Holes, whose edge lies at Γ: 0.70 mₑ along b, 83 along c and 85 along a, with a harmonic mean of 2.08. Their density-of-states mass, with all bands and valleys, is 6.32 mₑ. At the edge's own wavevector, the next band lies 0.03 eV lower. Among the states within 0.1 eV of the edge, that vertical distance falls to zero."]}, "run_times": {"this_property": ["r²SCAN single point with band energies, 6 runs (28 atoms, 24 k-points): from 9 s (bands at 36 k-points) to 25 s (bands at 237 k-points) on 16 vCPUs (Intel Xeon), summing to 1.8 min.", "BoltzTraP2, band interpolation and Boltzmann transport (28 atoms, 6 bands, 405 irreducible k-points): 11 s on 4 vCPUs (AMD EPYC).", "Together these used 29 vCPU-minutes."]}}